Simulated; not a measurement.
{"material": "P6₃/mmc Be(0001) on F-43m CdS(110)", "family": "metals on semiconductors and insulators", "design": {"substrate": "CdS F-43m", "film": "Be", "fit": 1}, "method": "One abrupt interface between two stoichiometric slabs in vacuum, at 0 K, with the film strained to the substrate. Indices are on the axes of each space group's standard setting. Each crystal was relaxed beforehand in r²SCAN+rVV10 in VASP. The learned potential PET-MAD ranked its faces and endings, and with D3 chose the arrangement, and but for magnetic metals and some other magnets set the film's thinning and inner displacements and each slab's far face, which DFT holds as they are. r²SCAN+rVV10 in our DFT code (PAW, 480 eV, dipole correction) relaxed up to 6 Å on each side of the interface, and the same atoms of each slab alone, for up to three pairs of endings. The values are those of the pair with the highest work of separation less the cost of its two cuts, which is the potential's less what the bare slabs gain in DFT. Band edges are those of the unstrained bulk crystals in HSE06, plus any spin–orbit shift from r²SCAN in VASP, lined up by the atoms' potentials in each slab's middle, and followed to the interface along any field there.", "check_against_measurements": {"summary": "The barriers were compared with published measurements on 249 pairs, whatever face was measured and with a pair's two barriers related by its measured gap, and were 0.45 eV off for electrons and 0.53 for holes (root mean square), with the largest misses on wide gaps. Their differences between two substrates under one metal beat predicting none, though for electrons only narrowly without the gaps of over 5 eV, but those between two metals on one substrate didn't: they were 0.44 eV off against 0.38, though 70% of those measured at 0.2 eV or more had the right sign. The works were compared with those of 62 pairs, mostly from liquid drops on ceramics or glass and then raised by 28% (the median by which the solid metals' calculated surface energies exceed their liquids' measured surface tensions), and were 0.76 J/m² too high on average, most of all on nitrides, SiC and diamond, and their differences were worse than predicting none (1.04 against 0.54 J/m²). The dipole is unchecked. Where two metals' barriers were calculated to differ by 0.65 eV or more, the measured difference was typically a third of that, so a ranking of metals is the calculation's, and may not hold in real contacts. The 25 electron barriers that were calculated at 0.6 eV or less, with 1.5 eV or more for holes, were 0.5 eV too low on average. About a fifth of the library was added after this comparison: most of its magnets, ordered alloys and semimetals, every crystal of over 24 atoms, and those with Pr, Nd or a noble gas. Eleven electron barriers with those metals, seven of them Cr's, were then 0.77 eV off, or 0.43 without Cr on BN, which was 2.2 eV too low. Three more were stopped unfinished.", "properties": {"electron barrier": {"bar": "missed, with an error in a change of substrate of 0.63 eV, against a bar of 0.40 and 1.31 for predicting no change", "least_change_taken_as_resolved": "0.65 eV"}, "hole barrier": {"bar": "missed, with an error in a change of substrate of 0.80 eV, against a bar of 0.40 and 1.71 for predicting no change", "least_change_taken_as_resolved": "0.8 eV"}}, "failed": {"a barrier's change between two metals on one substrate": "an error of 0.44 eV, against a bar of 0.40 and 0.38 for predicting no change", "work of separation": "an error in a change of 1.04 J/m², against a bar of 0.45 and 0.54 for predicting no change"}}, "known_limit": "Against measurements of liquid metals on crystals with a gap, this method's works of separation did worse than predicting no change. They are those of ideal, clean faces, and can be many times the measured ones, above all on diamond, SiC and nitrides. Our DFT code often warns that a k-mesh, which is shifted off Γ, lacks the crystal's symmetry. For 107 bulk crystals with that warning, the HSE06 gaps were within 0.1 eV of VASP's. Its effect on the slabs is untested.", "warnings": ["Nothing tests how far the two crystals would react in time, or whether this interface could be grown. Other faces, endings or oxygen contents can give very different values."], "caution": "Some of these results are doubtful; see the notes after them.", "substrate": {"formula": "CdS", "space_group": "F-43m", "lattice_lengths_A": [5.862, 5.862, 5.862], "face": "(110)", "cells_in_the_ending": 1, "outer_planes_before_relaxing": "CdS, CdS at 2.1 Å", "on_the_relaxed_bare_face": "each element's outermost atom lies at a depth of 0.0 Å for S and 0.7 Å for Cd", "hse06_gap_eV": 2.11, "r2scan_rvv10_gap_without_spin_orbit_coupling_eV": 1.5, "spin_orbit_coupling_included": true, "bare_ionisation_energy_eV": 6.69, "bare_electron_affinity_eV": 4.58}, "film": {"formula": "Be", "space_group": "P6_3/mmc", "lattice_lengths_A": [2.261, 2.261, 3.574], "face": "(0001)", "cells_in_the_ending": 1, "outer_planes_before_relaxing": "Be, Be at 1.8 Å", "note": "The lattice lengths are the unstrained crystal's, and the bare levels the strained film's.", "bare_work_function_eV": 5.49}, "fit": "17 cells of Be(0001) on 3 of CdS(110), with [5-4-10] along [001], in 72.9 Å² and 168 atoms; the film is strained by +0.1% and −3.3% in the plane and +0.1% along its normal", "values": {"electron_barrier_eV": -0.18, "hole_barrier_eV": 2.29, "work_of_separation_J_per_m2": 0.78, "shortest_distance_across_A": 2.07, "interface_dipole_eV": 1.08}, "standard_errors": {"electron_barrier_eV": 0.2, "hole_barrier_eV": 0.2, "interface_dipole_eV": 0.2}, "definitions": {"electron_barrier_eV": "The substrate's conduction edge less the Fermi level.", "hole_barrier_eV": "The Fermi level less the substrate's valence edge.", "work_of_separation_J_per_m2": "The energy to part the interface into two relaxed slabs, with the film still strained.", "shortest_distance_across_A": "The shortest distance between an atom of the substrate and one of the film.", "interface_dipole_eV": "How far joining raises the film's levels against the substrate's, from where a common vacuum level puts them.", "standard_errors": "Rough allowances for tied endings, a field in a slab, charge in r²SCAN's bands or a semimetal's gap on the k-mesh. They aren't statistical, and leave out the method's own error."}, "search": ["the learned potential PET-MAD, with D3's dispersion, relaxed 32 placings, and has a work of separation of 0.87 J/m² for this one", "CdS ends, before relaxing and in one cell of its face, in CdS, CdS at 2.1 Å", "Be ends, before relaxing and in one cell of its face, in Be, Be at 1.8 Å"], "other_endings": [], "bonding": "shortest distance across 2.07 Å (Be–S, the film's atom first); contacts within 1.17 times their covalent radii and 0.7 Å of both atoms' shortest: Be–S 9.6 per nm² at 2.07–2.32 Å, Be–Cd 12.3 per nm² at 2.32–2.65 Å", "structure": {"cell_A": [[0.0, 5.862, 0.0], [-12.435, 0.0, 0.0], [0.0, 0.0, 46.08]], "symbols": "Cd S Cd S Cd S Cd S Cd S Cd S Cd S Cd S Cd S Cd S Cd S Cd S Cd S Cd S Cd S Cd S Cd S Cd S Cd S Cd S Cd S Cd S Cd S Cd S Cd S Cd S Cd S Cd S Cd S Cd S Cd S Cd S Cd S Be Be Be Be Be Be Be Be Be Be Be Be Be Be Be Be Be Be Be Be Be Be Be Be Be Be Be Be Be Be Be Be Be Be Be Be Be Be Be Be Be Be Be Be Be Be Be Be Be Be Be Be Be Be Be Be Be Be Be Be Be Be Be Be Be Be Be Be Be Be Be Be Be Be Be Be Be Be Be Be Be Be Be Be Be Be Be Be Be Be Be Be Be Be Be Be Be Be Be Be Be Be", "substrate_atoms": 66, "positions_from_the_learned_potential_A": [[-8.28, 0.44, 7.7], [-6.21, 1.59, 7.05], [-6.21, 2.96, 9.15], [-8.28, 4.42, 9.32], [-8.29, 0.05, 11.39], [-6.21, 1.51, 11.29], [-6.22, 2.93, 13.4], [-8.29, 4.4, 13.4], [-8.29, 0.0, 15.47], [-6.22, 1.47, 15.47], [-6.22, 2.93, 17.54], [-8.29, 4.4, 17.54], [-8.29, 0.0, 19.61], [-6.22, 1.47, 19.61], [-6.22, 2.93, 21.69], [-8.29, 4.4, 21.69], [-8.28, 0.01, 23.71], [-6.23, 1.48, 23.81], [-6.29, 2.86, 25.9], [-8.29, 4.39, 25.79], [-8.66, 5.55, 27.93], [-6.2, 1.55, 28.19], [-4.14, 0.44, 7.7], [-2.06, 1.59, 7.05], [-2.07, 2.96, 9.15], [-4.14, 4.42, 9.32], [-4.14, 0.05, 11.39], [-2.07, 1.51, 11.29], [-2.07, 2.93, 13.4], [-4.15, 4.4, 13.4], [-4.15, 0.0, 15.47], [-2.07, 1.47, 15.47], [-2.07, 2.93, 17.54], [-4.15, 4.4, 17.54], [-4.15, 0.0, 19.61], [-2.07, 1.47, 19.61], [-2.07, 2.93, 21.69], [-4.15, 4.4, 21.69], [-4.18, 0.02, 23.71], [-2.12, 1.49, 23.82], [-2.07, 2.97, 25.83], [-4.2, 4.32, 25.77], [-4.38, 5.14, 28.03], [-1.79, 2.22, 28.35], [-12.43, 0.44, 7.7], [-10.36, 1.59, 7.05], [-10.36, 2.96, 9.15], [-12.43, 4.42, 9.32], [-12.43, 0.05, 11.39], [-10.36, 1.51, 11.29], [-10.36, 2.93, 13.4], [0.0, 4.4, 13.4], [0.0, 0.0, 15.47], [-10.36, 1.47, 15.47], [-10.36, 2.93, 17.54], [0.0, 4.4, 17.54], [0.0, 0.0, 19.61], [-10.36, 1.47, 19.61], [-10.36, 2.93, 21.69], [0.0, 4.4, 21.69], [-0.03, 0.08, 23.66], [-10.35, 1.45, 23.71], [-10.41, 2.99, 25.68], [-0.05, 4.44, 25.72], [-12.25, 5.44, 27.95], [-10.5, 1.48, 27.66], [-9.09, 5.0, 39.03], [-10.1, 4.19, 37.19], [-9.09, 5.01, 35.41], [-10.09, 4.2, 33.65], [-9.09, 5.0, 31.9], [-10.09, 4.22, 30.08], [-10.56, 0.87, 39.03], [-11.56, 0.05, 37.19], [-10.55, 0.87, 35.41], [-11.56, 0.05, 33.65], [-10.55, 0.89, 31.85], [-11.54, 0.05, 30.2], [-9.82, 2.94, 39.03], [-10.83, 2.12, 37.19], [-9.82, 2.94, 35.41], [-10.83, 2.13, 33.6], [-9.82, 2.95, 31.85], [-10.77, 2.14, 29.68], [-0.32, 0.52, 39.03], [-1.32, 5.57, 37.19], [-0.31, 0.52, 35.41], [-1.32, 5.57, 33.63], [-0.32, 0.52, 31.87], [-1.28, 5.55, 30.11], [-12.02, 2.59, 39.03], [-0.59, 1.78, 37.19], [-12.01, 2.59, 35.41], [-0.59, 1.78, 33.62], [-12.01, 2.59, 31.8], [-0.52, 1.77, 29.97], [-11.29, 4.66, 39.03], [-12.29, 3.85, 37.19], [-11.28, 4.66, 35.41], [-12.29, 3.85, 33.64], [-11.28, 4.66, 31.9], [-12.23, 3.88, 30.07], [-2.51, 0.18, 39.03], [-3.51, 5.23, 37.19], [-2.51, 0.18, 35.41], [-3.52, 5.22, 33.65], [-2.5, 0.18, 31.85], [-3.49, 5.24, 30.18], [-1.78, 2.25, 39.03], [-2.78, 1.43, 37.19], [-1.77, 2.25, 35.41], [-2.78, 1.43, 33.61], [-1.77, 2.24, 31.83], [-2.82, 1.4, 29.94], [-1.05, 4.32, 39.03], [-2.05, 3.5, 37.19], [-1.04, 4.32, 35.41], [-2.05, 3.5, 33.61], [-1.02, 4.3, 31.83], [-2.07, 3.56, 29.94], [-4.7, 5.69, 39.03], [-5.71, 4.88, 37.19], [-4.7, 5.7, 35.41], [-5.7, 4.88, 33.64], [-4.71, 5.69, 31.87], [-5.73, 4.86, 30.15], [-3.97, 1.9, 39.03], [-4.98, 1.09, 37.19], [-3.97, 1.9, 35.41], [-4.98, 1.09, 33.61], [-3.97, 1.9, 31.79], [-4.95, 1.08, 29.93], [-3.24, 3.97, 39.03], [-4.25, 3.16, 37.19], [-3.24, 3.97, 35.41], [-4.24, 3.16, 33.63], [-3.24, 3.96, 31.85], [-4.28, 3.22, 30.1], [-6.9, 5.35, 39.03], [-7.9, 4.54, 37.19], [-6.89, 5.35, 35.41], [-7.9, 4.54, 33.65], [-6.91, 5.36, 31.86], [-7.92, 4.53, 30.1], [-6.17, 1.56, 39.03], [-7.17, 0.74, 37.19], [-6.16, 1.56, 35.41], [-7.17, 0.75, 33.61], [-6.17, 1.57, 31.8], [-7.22, 0.73, 29.94], [-5.44, 3.63, 39.03], [-6.44, 2.81, 37.19], [-5.43, 3.63, 35.41], [-6.44, 2.81, 33.62], [-5.44, 3.62, 31.87], [-6.47, 2.87, 29.9], [-8.36, 1.21, 39.03], [-9.37, 0.4, 37.19], [-8.36, 1.21, 35.41], [-9.37, 0.41, 33.65], [-8.35, 1.23, 31.87], [-9.34, 0.4, 30.18], [-7.63, 3.28, 39.03], [-8.63, 2.47, 37.19], [-7.63, 3.28, 35.41], [-8.64, 2.47, 33.64], [-7.63, 3.29, 31.86], [-8.65, 2.5, 30.11]], "relaxed_positions_A": [[-8.28, 0.44, 7.7], [-6.21, 1.59, 7.05], [-6.21, 2.96, 9.15], [-8.28, 4.42, 9.32], [-8.29, 0.05, 11.39], [-6.21, 1.51, 11.29], [-6.22, 2.93, 13.4], [-8.29, 4.4, 13.4], [-8.29, 0.0, 15.47], [-6.22, 1.47, 15.47], [-6.22, 2.93, 17.54], [-8.29, 4.4, 17.54], [-8.29, 0.0, 19.61], [-6.22, 1.47, 19.61], [-6.22, 2.93, 21.69], [-8.29, 4.4, 21.69], [-8.29, 0.01, 23.74], [-6.24, 1.49, 23.78], [-6.31, 2.89, 25.9], [-8.31, 4.42, 25.8], [-8.58, 5.7, 27.93], [-6.22, 1.51, 28.07], [-4.14, 0.44, 7.7], [-2.06, 1.59, 7.05], [-2.07, 2.96, 9.15], [-4.14, 4.42, 9.32], [-4.14, 0.05, 11.39], [-2.07, 1.51, 11.29], [-2.07, 2.93, 13.4], [-4.15, 4.4, 13.4], [-4.15, 0.0, 15.47], [-2.07, 1.47, 15.47], [-2.07, 2.93, 17.54], [-4.15, 4.4, 17.54], [-4.15, 0.0, 19.61], [-2.07, 1.47, 19.61], [-2.07, 2.93, 21.69], [-4.15, 4.4, 21.69], [-4.19, 0.02, 23.74], [-2.13, 1.48, 23.79], [-2.1, 2.92, 25.85], [-4.21, 4.34, 25.78], [-4.4, 5.2, 28.05], [-1.8, 2.22, 28.35], [-12.43, 0.44, 7.7], [-10.36, 1.59, 7.05], [-10.36, 2.96, 9.15], [-12.43, 4.42, 9.32], [-12.43, 0.05, 11.39], [-10.36, 1.51, 11.29], [-10.36, 2.93, 13.4], [0.0, 4.4, 13.4], [0.0, 0.0, 15.47], [-10.36, 1.47, 15.47], [-10.36, 2.93, 17.54], [0.0, 4.4, 17.54], [0.0, 0.0, 19.61], [-10.36, 1.47, 19.61], [-10.36, 2.93, 21.69], [0.0, 4.4, 21.69], [-0.03, 0.07, 23.7], [-10.36, 1.44, 23.68], [-10.41, 3.01, 25.67], [-0.09, 4.42, 25.71], [-12.26, 5.35, 27.99], [-10.59, 1.42, 27.54], [-9.08, 5.0, 39.09], [-10.08, 4.19, 37.26], [-9.07, 5.0, 35.47], [-10.07, 4.19, 33.69], [-9.07, 5.01, 31.91], [-10.09, 4.17, 30.08], [-10.54, 0.86, 39.09], [-11.55, 0.05, 37.26], [-10.54, 0.87, 35.47], [-11.54, 0.05, 33.69], [-10.52, 0.89, 31.87], [-11.53, 0.05, 30.21], [-9.81, 2.93, 39.09], [-10.82, 2.12, 37.26], [-9.81, 2.93, 35.47], [-10.81, 2.13, 33.64], [-9.79, 2.96, 31.91], [-10.75, 2.1, 29.61], [-0.3, 0.52, 39.09], [-1.31, 5.57, 37.26], [-0.3, 0.52, 35.47], [-1.3, 5.57, 33.68], [-0.31, 0.51, 31.9], [-1.28, 5.53, 30.13], [-12.01, 2.59, 39.09], [-0.57, 1.78, 37.26], [-12.0, 2.59, 35.47], [-0.57, 1.77, 33.65], [-11.98, 2.58, 31.81], [-0.52, 1.74, 29.98], [-11.27, 4.66, 39.09], [-12.28, 3.84, 37.26], [-11.27, 4.66, 35.47], [-12.28, 3.84, 33.67], [-11.26, 4.65, 31.91], [-12.22, 3.86, 30.09], [-2.5, 0.17, 39.09], [-3.5, 5.22, 37.26], [-2.49, 0.18, 35.47], [-3.5, 5.21, 33.69], [-2.48, 0.18, 31.87], [-3.48, 5.22, 30.17], [-1.76, 2.24, 39.09], [-2.77, 1.43, 37.26], [-1.76, 2.24, 35.47], [-2.77, 1.43, 33.64], [-1.75, 2.24, 31.85], [-2.83, 1.38, 29.93], [-1.03, 4.31, 39.09], [-2.04, 3.5, 37.26], [-1.03, 4.31, 35.47], [-2.03, 3.5, 33.64], [-1.01, 4.29, 31.85], [-2.07, 3.57, 29.93], [-4.69, 5.69, 39.09], [-5.69, 4.88, 37.26], [-4.69, 5.69, 35.47], [-5.69, 4.87, 33.69], [-4.7, 5.68, 31.89], [-5.75, 4.82, 30.17], [-3.96, 1.9, 39.09], [-4.96, 1.09, 37.26], [-3.95, 1.9, 35.47], [-4.96, 1.08, 33.64], [-3.96, 1.9, 31.81], [-4.97, 1.07, 29.97], [-3.23, 3.97, 39.09], [-4.23, 3.15, 37.26], [-3.22, 3.97, 35.47], [-4.22, 3.16, 33.67], [-3.23, 3.95, 31.86], [-4.3, 3.21, 30.13], [-6.88, 5.35, 39.09], [-7.89, 4.53, 37.26], [-6.88, 5.35, 35.47], [-7.89, 4.53, 33.69], [-6.91, 5.36, 31.89], [-7.92, 4.51, 30.08], [-6.15, 1.55, 39.09], [-7.16, 0.74, 37.26], [-6.15, 1.56, 35.47], [-7.16, 0.73, 33.65], [-6.15, 1.56, 31.81], [-7.22, 0.72, 30.0], [-5.42, 3.62, 39.09], [-6.43, 2.81, 37.26], [-5.42, 3.62, 35.47], [-6.43, 2.81, 33.64], [-5.43, 3.62, 31.91], [-6.47, 2.84, 29.84], [-8.35, 1.21, 39.09], [-9.35, 0.4, 37.26], [-8.34, 1.21, 35.47], [-9.35, 0.4, 33.7], [-8.35, 1.23, 31.92], [-9.33, 0.4, 30.19], [-7.62, 3.28, 39.09], [-8.62, 2.46, 37.26], [-7.61, 3.28, 35.47], [-8.62, 2.47, 33.71], [-7.61, 3.29, 31.87], [-8.66, 2.47, 30.17]], "largest_force_eV_per_A": 0.025}, "notes_on_the_results": {"warnings": ["The Fermi level has reached r²SCAN's own conduction band, whose carriers hold it back, so the barriers are less sure. The edges are read just behind the relaxed atoms.", "A negative barrier's size isn't reliable, since the edges were corrected after the charge had settled, and the k-mesh misses the band's extremum. It means that there is little or no barrier, and that the other is about the gap.", "The crystals have begun to react or mix, and the values include that. These atoms have lost at least half of their shortest bonds to their own crystal, and are bonded to the other: 1 S of CdS (from Cd to Be)."]}, "run_times": ["structure search with the learned potential PET-MAD and D3 (168 atoms): 254 s on 16 vCPUs (AMD EPYC).", "r²SCAN+rVV10 potentials and edges of a bulk crystal in our DFT code (2 atoms): 13 s on 16 vCPUs (Intel Xeon).", "HSE06 band edges of a bulk crystal in our DFT code (2 atoms): 7 s on 16 vCPUs (Intel Xeon).", "r²SCAN+rVV10 relaxation of a slab in our DFT code, 3 runs (66 to 168 atoms): 43 to 694 s each on 16 vCPUs (AMD EPYC).", "r²SCAN+rVV10 single point of a slab in our DFT code, 3 runs (66 to 168 atoms): 64 to 340 s each on 16 vCPUs (AMD EPYC, Intel Xeon)."]}